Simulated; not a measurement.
{"property": "energy of a planar fault", "host": "HfN", "host_structure": "rock-salt", "fault": "coherent twin boundary through the anions on (1 1 1)", "series": ["The coherent twin boundary through the anions on (1 1 1) in rock-salt crystals", "Planar faults in rock-salt HfN"], "definition": "The energy is the excess over the perfect crystal, for each unit of the fault's area. The crystal is mirrored across the boundary.", "method": "r²SCAN, with plane waves and PAW, in a periodic cell of 28 atoms with no vacuum, and two boundaries in its 37 Å. The learned potential PET-MAD relaxed 4 shaken starts, and 4 in cells doubled in the plane. r²SCAN relaxed the ideal structure, the potential's lowest and a shake of the best, with the atoms and the cell's third vector free. No atom was added or removed. The plane waves faded out smoothly about a cutoff of 510 eV, with Gaussian smearing of 0.2 eV, and energies are taken to zero width. It was relaxed on 13×13×1 k-points, and its energy is on 25×25×3. The DFT code's search for lower electronic states ran on each final structure, and included magnetic ones. PBEsol, RPBE and LDA repeated it as single points on r²SCAN's structures, at 480, 480 and 480 eV. The structures were scaled by 0.995 for PBEsol, 1.011 for RPBE and 0.988 for LDA, which brings the pure host to that functional's own volume. There is no spin–orbit coupling, and no vibration or temperature. Neighbours are listed out to 2.76 Å, or to 1.22 times the nearest one's distance if that is more.", "known_errors": "Boundaries of this sort haven't been checked against measurements. Cells half as long again moved 14 faults' energies by 1.2 mJ/m² (0.5%) on average, and at most by 9 (2.5%). A search with about three times the starts changed none of 19 boundaries drawn at random. A metal's expansion is an estimate, corrected by the finer mesh's stress and a guessed stiffness, and can differ by 0.05 Å from its relaxed structure's.", "fault_energy_mJ_per_m2": {"r2SCAN": 998, "PBEsol": 1056, "RPBE": 931, "LDA": 1091}, "agreement": "The methods agree on the sign. They span 160, or 16% of their mean size.", "at_the_fault_r2SCAN": {"energy_for_each_cell_of_the_plane_meV": 552.3, "area_of_that_cell_ang2": 8.87, "on_the_coarser_mesh_mJ_per_m2": 986, "expansion_along_the_normal_ang": 0.19, "nearest_inequivalent_atoms": [{"element": "N", "height_ang": -5.31, "neighbours_ang": "3 Hf at 2.267, 3 Hf at 2.275", "bader_charge_e": -2.01}, {"element": "Hf", "height_ang": -3.98, "neighbours_ang": "3 N at 2.253, 3 N at 2.275", "bader_charge_e": 2.02}, {"element": "N", "height_ang": -2.7, "neighbours_ang": "3 Hf at 2.240, 3 Hf at 2.253", "bader_charge_e": -2.04}, {"element": "Hf", "height_ang": -1.43, "neighbours_ang": "3 N at 2.240, 3 N at 2.336", "bader_charge_e": 1.98}, {"element": "N", "height_ang": 0.0, "neighbours_ang": "6 Hf at 2.336", "bader_charge_e": -1.91}]}, "starts_on_the_coarser_mesh_r2SCAN": [{"start": "the ideal structure", "atoms": 28, "energy_mJ_per_m2": 986, "sideways_move_from_the_ideal_ang": 0.0, "ended": "as the one given"}, {"start": "the potential's lowest", "atoms": 28, "energy_mJ_per_m2": 986, "sideways_move_from_the_ideal_ang": 0.0}, {"start": "a shake of the best", "atoms": 28, "energy_mJ_per_m2": 986, "sideways_move_from_the_ideal_ang": 0.0}], "perfect_crystal_r2SCAN": {"space_group": "Fm-3m (225)", "unstrained_cell_to_which_the_indices_refer": {"a_ang": 4.526, "b_ang": 4.526, "c_ang": 4.526, "alpha": 90.0, "beta": 90.0, "gamma": 90.0}, "bulk_modulus_at_fixed_shape_and_sites_GPa": 282, "atoms": [{"element": "N", "neighbours_ang": "6 Hf at 2.263", "bader_charge_e": -2.02}, {"element": "Hf", "neighbours_ang": "6 N at 2.263", "bader_charge_e": 2.02}]}, "structure_r2SCAN": {"space_group": "P6_3/mmc (194)", "cell_ang": [[3.2, 0.0, 0.0], [1.6, 2.771, 0.0], [0.0, 0.0, 36.918]], "atoms_ang": ["Hf 1.600 0.924 -0.150", "N 3.200 1.848 1.158", "Hf 0.000 0.000 2.453", "N 1.600 0.924 3.767", "Hf 3.200 1.848 5.094", "N 0.000 0.000 6.384", "Hf 1.600 0.924 7.650", "N 3.200 1.848 9.079", "Hf 1.600 0.924 10.508", "N 0.000 0.000 11.774", "Hf 3.200 1.848 13.064", "N 1.600 0.924 14.391", "Hf 0.000 0.000 15.705", "N 3.200 1.848 17.000", "Hf 1.600 0.924 18.309", "N 0.000 0.000 19.617", "Hf 3.200 1.848 20.912", "N 1.600 0.924 22.226", "Hf 0.000 0.000 23.553", "N 3.200 1.848 24.843", "Hf 1.600 0.924 26.109", "N 0.000 0.000 27.538", "Hf 1.600 0.924 28.967", "N 3.200 1.848 30.233", "Hf 0.000 0.000 31.523", "N 1.600 0.924 32.850", "Hf 3.200 1.848 34.164", "N 0.000 0.000 35.459"]}, "run_times": ["r²SCAN relaxation of the perfect crystal, in the DFT code (2 atoms): 21 s on 8 vCPUs (AMD EPYC).", "a search of a boundary's structures on the learned potential PET-MAD (28 atoms): 31 s on 16 vCPUs (Intel Xeon).", "r²SCAN relaxation of a fault, with single points of it and of the perfect crystal, in the DFT code (28 atoms): 770 s on 16 vCPUs (AMD EPYC).", "PBEsol search for the perfect crystal's volume, in the DFT code (2 atoms): 9 s on 8 vCPUs (AMD EPYC).", "PBEsol single points on r²SCAN's structures, in the DFT code (28 atoms): 252 s on 16 vCPUs (AMD EPYC).", "RPBE search for the perfect crystal's volume, in the DFT code (2 atoms): 13 s on 8 vCPUs (AMD EPYC).", "RPBE single points on r²SCAN's structures, in the DFT code (28 atoms): 291 s on 16 vCPUs (AMD EPYC).", "LDA search for the perfect crystal's volume, in the DFT code (2 atoms): 7 s on 8 vCPUs (AMD EPYC).", "LDA single points on r²SCAN's structures, in the DFT code (28 atoms): 246 s on 16 vCPUs (AMD EPYC)."]}